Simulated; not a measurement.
{"formula": "Ba3HfRu2O9", "space_group": "P6_3/mmc", "property": "lattice thermal conductivity", "of": {"temperature_K": 300}, "method": {"name": "harmonic phonons by finite displacements in r²SCAN", "program": "Our DFT code for the forces and phonopy 4.13 for the interpolation, with our own scripts for the force constants and sums", "known_error": "In our tests of r²SCAN, 11 of 136 crystals with a measured structure had an imaginary mode, and in 7 crystals whose lowest mode was at 20i to 73i cm⁻¹, VASP's lay within 9 cm⁻¹ of it."}, "notes": ["Its magnetic state has less symmetry than its space group, as has any distortion that comes with it, which can split modes, and where it makes two kinds of one named point, the softer is listed.", "The electrons are smeared by 0.15 eV, which weakens any anomaly that comes from the Fermi surface.", "The k-points can move a metal's low modes far: in our tests a denser mesh raised one by half in one metal, and made a large imaginary one real in another.", "The spectrum is that of this magnetic state, and weak moments that the real metal lacks could hide an instability.", "The values leave out spin–orbit coupling.", "The remaining notes are on the crystal's structure and ground state.", "Without a U, r²SCAN can turn an insulating oxide or halide with moments into a metal.", "The magnetic orders were compared without spin–orbit coupling, which is strong on Ru, and can change which is lowest.", "r²SCAN can give a metal moments that are too large, or that the real one lacks, and can choose the wrong order."], "caution": "Some of these results are doubtful; see the notes after them.", "structure": {"cell": {"a": 5.791, "c": 14.282}, "sites": [["Ba", "2b", 0, 0, 0.25], ["Ba", "4f", "1/3", "2/3", 0.0912], ["Hf", "2a", 0, 0, 0], ["Ru", "4f", "1/3", "2/3", 0.6634], ["O", "6h", 0.5111, 0.0222, 0.25], ["O", "12k", 0.1695, 0.339, 0.5828]], "relaxed_in": "r²SCAN", "starting_structure": "a guess, made by putting other elements into another crystal's structure, and relaxing or resizing it with learned potentials"}, "values": {"conductivity_W_per_m_K": null}, "ground_state": {"method": "r²SCAN", "program": "our DFT code", "energy_above_hull_meV_per_atom": 8, "magnetic_order": "antiferromagnetic"}, "notes_on_the_results": {"notes": ["No conductivity was calculated, since the Boltzmann equation needs every phonon to be real.", "The imaginary modes weren't calculated again with more k-points, although too few can make one where the bands are steep.", "There are imaginary modes at 6 of the 6 wavevectors that were calculated. The lowest calculated mode is 771i cm⁻¹ at M. It has 94% of its kinetic energy on O. O moves furthest. So in r²SCAN the crystal would distort at 0 K, but that functional can invent such a mode in a magnetic metal. In our test it gave a stable ferromagnet (hcp Co) a mode of about 250i cm⁻¹ in two codes, where PBEsol has a real one at 266 cm⁻¹.", "The remaining notes are on the crystal's structure and ground state.", "Spin–orbit coupling takes the ground state's density of states at the Fermi level from 0.14 to 0.19 per eV per atom."]}, "run_times": {"this_property": ["Our DFT code, r²SCAN single point, 46 runs (60 atoms, 64 k-points, spin-polarised): 2.7 to 7.9 min each on 16 vCPUs (AMD EPYC), summing to 4.6 h.", "Our DFT code, r²SCAN single point, 77 runs (120 atoms, 32 k-points, spin-polarised): 5.7 to 11 min each on 32 vCPUs, summing to 10 h.", "phonopy, phonon spectrum and thermal properties from given force constants (30 atoms): 3 s on 4 vCPUs (AMD EPYC).", "phonopy, phonon density of states from given force constants (30 atoms): 2 s on 4 vCPUs (AMD EPYC).", "Together these used 401 vCPU-hours."]}}